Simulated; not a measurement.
{"property": "cleavage with guests", "host": "Ru", "host_structure": "hcp", "plane": "(0 0 0 1)", "guest": "C between sites", "coverage": "3.95 per nm², which is 1 in 4 of the plane's own cells", "series": ["The cleavage of hcp Ru on (0 0 0 1), with guests between sites, 1 in 4 cells", "The cleavage of hcp Ru on (0 0 0 1), with C between sites"], "definition": "The guests lie in an ordered sheet at the cut. The work of separation is the energy to part the crystal at a cut, per unit area, and so is the sum of the two new faces' energies. The rigid one moves the two sides apart with no atom relaxed, and the traction is its slope with the opening. The relaxed work's change for each guest is the guest's energy on the new face less that in the crystal, which is the segregation energy in Rice and Wang's theory of embrittlement. A negative one weakens the crystal. The number of guests is fixed, as in a fast fracture, and every cell is neutral. The relaxed work takes them from their lowest form in the crystal to their lowest on a face, and the rigid one parts the crystal as it has relaxed around them. The rigid values are those of one cut. The cut one layer further along, or one that leaves the guests on the other half, can be weaker. Other defects of the same atoms in the crystal, such as a guest on a host atom's site, with that atom pushed out, weren't searched, and may be lower. The z axis is the plane's normal, so a slab's upper face is (0 0 0 1).", "method": "r²SCAN in VASP 6.6.1 (a patched build), on 32 sites that are 17.0 Å thick, in a cell of 5.41 × 5.41 Å at 60°, with about 12.5 Å of vacuum once they're apart. The learned potential PET-MAD ranked the plane's cuts, of which r²SCAN's lowest was taken, and searched the clean faces for a reconstruction in this cell. It then relaxed the guest from a grid over the faces and from just under them, and from the crystal's empty spheres near the cut, in 137 relaxations. r²SCAN relaxed the lowest forms, and every value and structure here is DFT's. In the crystal the plane's lattice and the cell's lean were held, and its height relaxed on the coarser mesh, so the traction at no opening isn't quite zero. Moments were tried with the guest in the crystal and on a face. In the guest's relaxations, the host's own atoms were given moments only on a face whose clean form has some. Proposed forms in which a layer peels off, or a whole dense plane of a clean face slides onto other sites, were left out, since in a metastable crystal they begin another phase. The slab's middle, with 8 of its atoms, was held as in the crystal. The rest was relaxed on 25 k-points, and the energy is on 75 k-points, with Methfessel–Paxton smearing of 0.16 eV and, where its faces differ, a dipole correction. A relaxation had that only if the slab has a gap and its two vacuum levels differ by over 1 eV. The closed cell has the same points in the plane, and its cut was opened by lengthening its third vector, with fewer points along that as it opens, which can move the curve's tail by up to 3% of the work. All values are from plane waves to 600 eV and the PAW datasets Ru_sv_GW and C_GW_new. Stresses were corrected for the basis's Pulay stress. Moments, parallel on each face, were tried on any d elements among the atoms that lose bonds. A magnetic state is given if it's over 4 meV lower, so where moments are just setting in, a traction can be too high by a few per cent of the peak. PBEsol, RPBE and r²SCAN+rVV10 repeated the key energies, and the traction at r²SCAN's peak, as single points on its structures, strained to their own lattices, but for r²SCAN+rVV10, which is on r²SCAN's. The other functionals had the starting moments of r²SCAN's magnetic states, and tried no others. Bader's charges are from critic2. Neighbours are listed out to 3.22 Å, or to 1.22 times the nearest one's distance if that is more, and gaps are those on the k-mesh. There is no spin–orbit coupling, zero-point motion or temperature.", "known_errors": "Values of this sort haven't been checked against measurements. In a few tests, a finer k-mesh, a thicker slab or single points in a second code, our DFT code, moved a guest's change in the relaxed work by about 0.01 eV, or under 1% of its cell's work. A harder search of 9 random cases moved none by over 0.01 eV. Those forms are included, but a face, or a guest on a site, may have a lower one too. The changes in the rigid work and the traction depend far more on the guest's form, and on how it lies to the cut: with N in AlN, two equally low forms give the first as 0.0 and −1.0 eV. ", "change_in_the_relaxed_work_eV_per_guest": {"r2SCAN": -1.71, "PBEsol": -1.57, "RPBE": -1.55, "r2SCAN+rVV10": -1.68}, "agreement_on_that_change": "The methods agree on the sign. They span 0.16 eV, or 10% of their mean size.", "change_in_the_relaxed_work_percent": {"r2SCAN": -18.9, "PBEsol": -16.3, "RPBE": -19.6, "r2SCAN+rVV10": -16.3}, "change_in_the_rigid_work_eV_per_guest": {"r2SCAN": -0.77, "PBEsol": -0.66, "RPBE": -0.66, "r2SCAN+rVV10": -0.76}, "change_in_the_peak_traction_percent": {"r2SCAN": 2.0, "PBEsol": 4.7, "RPBE": 5.0, "r2SCAN+rVV10": 1.8}, "agreement_on_the_traction's_change": "The methods agree on the sign. They span 3.2 percentage points, or 95% of their mean size.", "relaxed_work_of_separation_J_per_m2": {"with_guests": {"r2SCAN": 4.65, "PBEsol": 5.12, "RPBE": 3.91, "r2SCAN+rVV10": 5.46}, "clean": {"r2SCAN": 5.74, "PBEsol": 6.12, "RPBE": 4.87, "r2SCAN+rVV10": 6.53}}, "peak_traction_GPa": {"with_guests": {"r2SCAN": 40.4, "PBEsol": 44.1, "RPBE": 36.7, "r2SCAN+rVV10": 42.8}, "clean": {"r2SCAN": 39.6, "PBEsol": 42.1, "RPBE": 34.9, "r2SCAN+rVV10": 42.0}}, "cut": {"bonds_broken_in_the_cell": "12 Ru–Ru of 2.64 Å", "outermost_atoms": "4 Ru on both faces", "gap_between_its_atomic_planes_ang": 2.13}, "perfect_crystal_r2SCAN": {"space_group": "P6_3/mmc (194)", "conventional_cell_to_which_the_indices_refer": {"a_ang": 2.704, "c_ang": 4.26, "gamma": 120.0}, "atoms": [{"element": "Ru", "neighbours_ang": "6 Ru at 2.641, 6 Ru at 2.704", "bader_charge_e": 0.0}]}, "guest_in_the_crystal_r2SCAN": {"distance_from_the_cut's_middle_ang": 0.0, "neighbours_ang": "6 Ru at 2.010", "bader_charge_e": -0.87, "expansion_along_the_normal_on_the_coarser_mesh_ang": 0.15, "that_on_the_finer_mesh_estimated_from_its_remaining_stress_ang": 0.19, "starts_on_the_coarser_mesh": [{"start": "one of the search's", "ended": "as the one given"}, {"start": "a shake of the best", "energy_eV": 0.0}], "structure": {"cell_ang": [[5.408, 0.0, 0.0], [2.704, 4.684, 0.0], [0.0, 0.0, 17.192]], "atoms_ang": ["Ru -1.363 -0.695 1.137", "Ru -1.363 0.778 3.328", "Ru -1.363 -0.787 5.394", "Ru -1.363 0.778 7.522", "Ru -1.363 -0.784 9.649", "Ru -1.363 0.778 11.768", "Ru -1.363 -0.772 13.895", "Ru -1.363 0.778 16.033", "Ru -0.087 1.515 1.137", "Ru -0.021 3.126 3.274", "Ru -0.007 1.561 5.394", "Ru -0.010 3.120 7.520", "Ru -0.010 1.559 9.649", "Ru -0.007 3.118 11.775", "Ru -0.021 1.553 13.895", "Ru -0.087 3.164 16.032", "Ru 1.341 -0.783 1.136", "Ru 1.341 0.767 3.274", "Ru 1.341 -0.783 5.401", "Ru 1.341 0.779 7.520", "Ru 1.341 -0.783 9.647", "Ru 1.341 0.782 11.775", "Ru 1.341 -0.783 13.842", "Ru 1.341 0.690 16.032", "Ru 2.770 1.515 1.137", "Ru 2.703 3.126 3.274", "Ru 2.690 1.561 5.394", "Ru 2.693 3.120 7.520", "Ru 2.693 1.559 9.649", "Ru 2.690 3.118 11.775", "Ru 2.703 1.553 13.895", "Ru 2.770 3.164 16.032", "C 1.341 2.339 17.180"]}}, "guest_on_a_face_r2SCAN": {"face": "upper", "height_over_the_host's_outermost_atom_ang": 1.0, "neighbours_ang": "3 Ru at 1.922, 1 Ru at 3.156", "bader_charge_e": -0.63, "work_function_eV": {"upper_face": 5.48, "lower_face": 5.01}, "starts_on_the_coarser_mesh": [{"start": "one of the search's", "ended": "as the one given"}, {"start": "one of the search's", "energy_eV": 0.77, "face": "upper", "height_over_the_host's_outermost_atom_ang": 1.04, "neighbours_ang": "3 Ru at 1.929"}, {"start": "a shake of the best", "energy_eV": 0.0}], "structure": {"cell_ang": [[5.408, 0.0, 0.0], [2.704, 4.684, 0.0], [0.0, 0.0, 27.4]], "atoms_ang": ["Ru -1.354 -0.782 6.334", "Ru -1.348 0.778 8.380", "Ru -1.356 -0.784 10.518", "Ru -1.351 0.780 12.641", "Ru -1.351 -0.781 14.771", "Ru -1.345 0.776 16.902", "Ru -1.354 -0.783 19.049", "Ru -1.283 0.741 21.147", "Ru 0.001 1.564 6.334", "Ru 0.001 3.122 8.362", "Ru 0.001 1.566 10.518", "Ru 0.001 3.122 12.641", "Ru 0.001 1.561 14.771", "Ru 0.001 3.122 16.832", "Ru 0.001 1.564 19.049", "Ru 0.001 3.122 21.061", "Ru 1.355 -0.782 6.334", "Ru 1.350 0.778 8.380", "Ru 1.358 -0.784 10.518", "Ru 1.353 0.780 12.641", "Ru 1.353 -0.781 14.771", "Ru 1.346 0.776 16.902", "Ru 1.356 -0.783 19.049", "Ru 1.285 0.741 21.147", "Ru 2.705 1.561 6.336", "Ru 2.705 3.126 8.380", "Ru 2.705 1.561 10.499", "Ru 2.705 3.122 12.641", "Ru 2.705 1.561 14.771", "Ru 2.705 3.130 16.902", "Ru 2.705 1.561 18.994", "Ru 2.705 3.201 21.147", "C 2.705 1.561 22.150"]}}, "clean_slab_r2SCAN": {"work_function_eV": 4.99, "largest_move_from_the_crystal's_sites_ang": 0.09}, "rigid_opening_with_guests_r2SCAN": {"columns": ["opening_ang", "energy_J_per_m2", "traction_GPa"], "rows": ["0 | 0.0 | 0.54", "0.25 | 0.464 | 31.9", "0.45 | 1.197 | 39.8", "0.54 | 1.557 | 40.4", "0.65 | 1.996 | 39.6", "0.9 | 2.92 | 34.2", "1.4 | 4.248 | 19.2", "2.2 | 5.102 | 5.21", "apart | 5.427 | –"]}, "rigid_opening_clean_r2SCAN": {"columns": ["opening_ang", "energy_J_per_m2", "traction_GPa"], "rows": ["0 | 0.0 | 0.15", "0.25 | 0.514 | 33.9", "0.45 | 1.261 | 39.5", "0.5 | 1.456 | 39.6", "0.65 | 2.04 | 38.6", "0.9 | 2.95 | 34.0", "1.4 | 4.334 | 21.6", "2.2 | 5.421 | 7.57", "apart | 5.916 | –"]}, "run_times": ["r²SCAN relaxation of the crystal, in VASP (2 atoms): 491 s on 16 vCPUs (AMD EPYC).", "a search of cuts and their faces on the learned potential PET-MAD (8 atoms): 147 s on 16 vCPUs (AMD EPYC).", "r²SCAN relaxation of a slab, in VASP (8 atoms): 353 s on 16 vCPUs (AMD EPYC).", "r²SCAN trial of moments, in VASP (8 atoms): 485 s on 16 vCPUs (AMD EPYC).", "r²SCAN relaxation of a slab, from a shake, in VASP (8 atoms): 817 s on 16 vCPUs (AMD EPYC).", "a search of faces in a wider cell on the learned potential PET-MAD (32 atoms): 318 s on 16 vCPUs (AMD EPYC).", "r²SCAN relaxation of a slab, in VASP, 3 runs (32 to 33 atoms): 569 to 2,841 s each on 32 vCPUs (AMD EPYC, Intel Xeon).", "r²SCAN trial of moments, in VASP, 3 runs (32 to 33 atoms): 1,244 to 3,075 s each on 32 vCPUs (AMD EPYC, Intel Xeon).", "r²SCAN relaxation of a slab, from a shake, in VASP, 2 runs (32 to 33 atoms): 6,256 to 7,187 s each on 32 vCPUs (AMD EPYC).", "a search of a guest's sites on the learned potential PET-MAD (32 atoms): 65 s on 16 vCPUs (AMD EPYC).", "r²SCAN single point of the closed cell, in VASP, 3 runs (32 to 33 atoms): 388 to 1,245 s each on 32 vCPUs (AMD EPYC, Intel Xeon).", "r²SCAN single point of a slab, in VASP, 5 runs (32 to 33 atoms): 1,122 to 5,849 s each on 32 vCPUs (AMD EPYC, Intel Xeon).", "r²SCAN single point of a partly opened cut, in VASP, 14 runs (32 to 33 atoms): 675 to 1,521 s each on 32 vCPUs (AMD EPYC, Intel Xeon).", "PBEsol relaxation of the crystal, in VASP (2 atoms): 73 s on 16 vCPUs (AMD EPYC).", "PBEsol single point of the closed cell, in VASP, 2 runs (32 to 33 atoms): 481 to 603 s each on 32 vCPUs (AMD EPYC).", "PBEsol single point of a slab, in VASP, 4 runs (32 to 33 atoms): 513 to 907 s each on 32 vCPUs (AMD EPYC, Intel Xeon).", "PBEsol single point of a partly opened cut, in VASP, 2 runs (32 to 33 atoms): 563 to 635 s each on 32 vCPUs (AMD EPYC, Intel Xeon).", "RPBE relaxation of the crystal, in VASP (2 atoms): 80 s on 16 vCPUs (AMD EPYC).", "RPBE single point of the closed cell, in VASP, 2 runs (32 to 33 atoms): 546 to 591 s each on 32 vCPUs (AMD EPYC).", "RPBE single point of a slab, in VASP, 4 runs (32 to 33 atoms): 513 to 1,016 s each on 32 vCPUs (AMD EPYC).", "RPBE single point of a partly opened cut, in VASP, 2 runs (32 to 33 atoms): 788 to 810 s each on 32 vCPUs (AMD EPYC).", "r²SCAN+rVV10 single point of the closed cell, in VASP, 2 runs (32 to 33 atoms): 715 to 766 s each on 32 vCPUs (AMD EPYC).", "r²SCAN+rVV10 single point of a slab, in VASP, 4 runs (32 to 33 atoms): 769 to 2,064 s each on 32 vCPUs (AMD EPYC).", "r²SCAN+rVV10 single point of a partly opened cut, in VASP, 2 runs (32 to 33 atoms): 1,179 to 1,291 s each on 32 vCPUs (Intel Xeon).", "a search of a guest's sites under the faces on the learned potential PET-MAD (32 atoms): 58 s on 16 vCPUs (Intel Xeon).", "a search of a guest's sites in the crystal on the learned potential PET-MAD (32 atoms): 143 s on 16 vCPUs (AMD EPYC).", "r²SCAN relaxation of the crystal with its guest, in VASP (33 atoms): 1,541 s on 32 vCPUs (AMD EPYC).", "r²SCAN relaxation of the crystal with its guest, from a shake, in VASP (33 atoms): 4,967 s on 32 vCPUs (Intel Xeon)."]}